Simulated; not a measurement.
{"formula": "Ra2VSe4", "space_group": "P2_1/m", "property": "orbital make-up of the electronic states", "method": {"name": "r²SCAN+rVV10, with Löwdin's projections of the states", "program": "our DFT code", "known_error": "In our tests on 61 crystals, our DFT code and VASP agreed within 0.05 eV on a centre and 1 point on a share nine times in ten, but another choice of orbitals often changes a share by 10 to 60% of itself, and typically moves a centre by 0.1 eV, or by 0.3 for an early metal's d and 0.7 for a metal's p."}, "notes": ["Our DFT code projects the states on free atoms' orbitals, made orthogonal by Löwdin's method, and our own script averages over energy, so counts and shares are approximate.", "A shell's centre is the mean energy of the middle 80% of its filled states, over all its element's atoms, and its marks are the means around their 10% and 90% points. Its count includes its share of the bonds, so a formally empty shell has one too.", "Energies are from the valence-band top, and states are counted down to −17 eV. A shell may have gaps between its marks, so its centre is a mean and needn't be a level. Weight in a distant band can pull a mark far out, and the centre too.", "The shares of the highest filled and the lowest empty state are means over any states that are degenerate with them. Those within 0.3 eV can differ, since a flatter band nearby can outweigh that state.", "The rest of the states lies in shells that aren't named, such as most elements' outer s, or in no orbital, as between the atoms. Most metals' empty p shells aren't projected on, so their neighbours' counts and shares take in part of that weight.", "The empty d shell of Ra is projected on for the shares, and not for the counts.", "The d shell of Ra is wide enough to take in part of the neighbours' states, so its weight in the filled states can be too high.", "These states are calculated without spin–orbit coupling, which would split Se 4p.", "The remaining notes are on the crystal's structure and ground state.", "Nearly all the compounds of Ra from which the hull is built are copies of like elements' compounds, so a missing competing phase is likelier than usual.", "Without a U, the gap in r²SCAN+rVV10 of a compound with moments on an open d shell can be several times too narrow.", "r²SCAN+rVV10 can choose the wrong magnetic order, or give one to a crystal that really has none."], "structure": {"cell": {"a": 6.969, "b": 7.007, "c": 9.655, "beta": 109.92}, "sites": [["Ra", "2e", 0.1824, 0.25, 0.4089], ["Ra", "2e", 0.2948, 0.25, 0.9665], ["V", "2e", 0.69, 0.25, 0.78], ["Se", "2e", 0.8485, 0.25, 0.0391], ["Se", "2e", 0.9133, 0.25, 0.6461], ["Se", "4f", 0.4689, 0.507, 0.7147]], "relaxed_in": "r²SCAN+rVV10", "starting_structure": "a guess, made by putting other elements into another crystal's structure, with its cell estimated from like compounds, by learned potentials and a fit to DFT's volumes"}, "values": {"filled_shells": {"V 3d": {"electrons_per_atom": 3.7, "centre_eV": -2.52, "lower_mark_eV": -4.8, "upper_mark_eV": -0.2}, "Se 4p": {"electrons_per_atom": 5.0, "centre_eV": -2.65, "lower_mark_eV": -3.9, "upper_mark_eV": -1.5}}, "shares_within_0.3_eV_of_the_valence_band_top_percent": {"V 3d": 62, "Se 4p": 30, "Ra 6d": 5, "the rest": 3}, "shares_within_0.3_eV_of_the_conduction_band_bottom_percent": {"V 3d": 69, "Se 4p": 22, "Ra 6d": 5, "the rest": 3}, "shares_of_the_highest_filled_state_percent": {"V 3d": 61, "Se 4p": 31, "Ra 6d": 6, "the rest": 2}, "shares_of_the_lowest_empty_state_percent": {"V 3d": 73, "Se 4p": 17, "Ra 6d": 6, "the rest": 3}}, "ground_state": {"method": "r²SCAN+rVV10", "program": "our DFT code", "energy_above_hull_meV_per_atom": 5, "magnetic_order": "antiferromagnetic"}, "run_times": {"this_property": ["Our DFT code, r²SCAN+rVV10 single point with density of states, 2 runs (28 atoms, 36 k-points, 6×6×6 k-mesh for the density of states, spin-polarised): 9.3 to 11 min each on 16 vCPUs (Intel Xeon).", "Of these, the runs added for the analysis of the shells (methods run: r²SCAN+rVV10) used 2.5 vCPU-hours.", "Of these, the runs added for the analysis of the band edges (methods run: r²SCAN+rVV10) used 3.0 vCPU-hours.", "A calculation may also rest on runs that weren't added for it."]}}